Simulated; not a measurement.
{"reaction": "Ir(acac)(CO) + GeH4 → IrH(GeH3)(acac)(CO)", "what": "Oxidative addition in the gas: the metal inserts into the Ge–H bond of GeH4.", "abbreviations": {"acac": "acetylacetonate, C5H7O2"}, "about": "One reaction of two uncharged molecules in the gas. The first is a precursor for atomic layer or chemical vapour deposition, a fragment of one or the product of its earlier exchanges, and the other a co-reactant, etchant, by-product or radical that it may meet. Such reactions run where doses overlap, and are only analogues of those on a surface. The reaction was listed by rule, so the same pair may react faster in another way, and its molecules may never have been made. Each is taken as a monomer, though some, such as BH3 and many of Al's, dimerise. Formulas show which atoms are joined, and no multiple bonds.", "method": {"program": "PySCF 2.15.1, in Gaussian basis sets with density fitting. Elements beyond Kr have scalar-relativistic core potentials, and lighter ones no relativity.", "search": "The learned potential OrbMol-v2 searched each molecule's shapes, conformers and spins. It sought the path from random guesses with the bonds half made, and by drawing the free molecules together, and followed each saddle down on both sides. Isomers of one complex are taken to interconvert freely.", "structures": "The lowest few forms of each molecule and the lowest path's saddles were relaxed in ωB97X-D3(BJ), in def2-TZVP with def2-SVP on C and H. So were that path's intermediates, and the reactants' complex and the deepest one where the potential binds them by over 34 kJ/mol, in one whole spin. That functional also gave the harmonic vibrations (by finite differences), the dipoles, the Mayer bond orders and the Hirshfeld charges, whose free atoms are spherical, spin-restricted Hartree–Fock ones.", "energies": "Single points on those structures in def2-TZVPD, with no counterpoise correction. ωB97M-V is the main method, and each molecule has the spin that is lowest in it. Open shells are unrestricted, and so is a singlet saddle, pair's complex or molecule with a partly filled d shell, where ωB97X-D3(BJ) finds that lower. Those states were tested for stability only in that functional, from which the others start. The d⁰ molecules of Cr, Ru and Os were tested too, unless a doubt says otherwise, but are taken as open shells only where all four functionals prefer that by 8 kJ/mol or more, since exact exchange favours it. Other singlet molecules are restricted and untested. r²SCAN has no exact exchange, and usually puts barriers too low. Spin–orbit coupling is left out, but for the levels of free O, OH and halogen atoms, which are from separate first-order PBE0 runs in our DFT code.", "thermal_terms": "Ideal gases at 1 bar, of rigid rotors with unscaled harmonic vibrations, each in one conformer. The entropy of modes under about 100 cm⁻¹ is damped by Grimme's formula. All the methods share these terms.", "rates": "Transition-state theory from the free reactants over each saddle, with Eckart's tunnelling. That is in series with their meeting, as hard spheres 5 Å across, and with the products' parting, by detailed balance with such a meeting (or for a single product, with its falling apart at kT/h). They're forward rates, in the limit of high pressure, with any complex in a steady state. An error of 10 kJ/mol changes one eightfold at 300 °C. The shared entropies' error can be tenfold too, and isn't in the spread."}, "known_errors": ["Against measurements on small molecules, ωB97M-V missed three of our five marks. Its reaction enthalpies are off by 7 kJ/mol on average (8%) in 27 cases with no transition metal, which passed, and by 20 (24%) in 14 with one, which missed. Its 16 rates of abstraction are off threefold on average, which passed. Its 12 other rates are off twentyfold, and their changes between like cases by 106%, which missed. The worst are its only two of transition metals: Ti(NMe2)4 with NH3 is ten million times too slow, for no known reason, and Fe(CO)4 with H2, which changes spin, 20,000 times too fast. Its 20 activation energies are off by 7 kJ/mol (42%), which missed. In that order CCSD(T), which lacks that Ti case, is off by 6%, 16%, elevenfold, eightfold and 21%. Four more cases have no calculated rate. Nearly all the rates are of silanes and germanes, and none is of Mo, W, Ru, Rh or Ir, nor of an exchange between centres, a silylation, an addition to an oxo or a transfer of O.", "In 47 random cases with a rate, most of them small, a separate search from other random starts gave one over ten times higher in 1 (2%), by 300,000 times, and over ten times lower in 2.", "DFT refines only the potential's lowest saddle for a stage, unless that fails. "], "molecules": {"Ir(acac)(CO)": {"spin": "singlet", "charges_e": ["Ir +0.11"], "dipole_D": 4.44, "symmetry_number": 1}, "GeH4": {"spin": "singlet", "reacting_bonds": ["Ge–H 1.53 Å, order 0.96"], "charges_e": ["Ge +0.24"], "dipole_D": 0.0, "symmetry_number": 12}, "IrH(GeH3)(acac)(CO)": {"spin": "singlet", "reacting_bonds": ["Ir–Ge 2.38 Å, order 0.98", "Ir–H 1.58 Å, order 0.83"], "charges_e": ["Ir +0.12"], "dipole_D": 4.21, "symmetry_number": 1}}, "the_parted_bond_in_the_product": "Ge–H 2.31 Å, order 0.12", "reaction_enthalpy_at_298_K_kJ_mol": {"ωB97M-V": -234.1, "PW6B95-D3(BJ)": -228.7, "PBE0-D3(BJ)": -241.5, "r²SCAN-D4": -243.9, "range": "15.2 kJ/mol, 6% of their mean size", "signs": "agree"}, "of_which_zero_point_kJ_mol": 8.2, "reaction_entropy_at_298_K_J_mol_K": -139.6, "ωB97M-V_reaction_free_energy_at_1_bar_kJ_mol": {"100 °C": -181.3, "200 °C": -166.5, "300 °C": -151.9, "400 °C": -137.3}, "paths": [{"whole_spin": "singlet", "tries": 80, "path": "The lowest found. A lower one may exist.", "stages": [{"no_barrier": "On the potential the free reactants can fall together into the product with no barrier. ωB97X-D3(BJ) single points at 25 places on that approach, from +3 to -264 kJ/mol over those molecules in their lowest spins, show none over 4 kJ/mol, though one between two of them wouldn't show, and that functional and basis tend to bind more than ωB97M-V does."}], "lowest_complexes_found": [{"what": "the reactants' complex", "enthalpy_over_the_free_reactants_at_298_K_kJ_mol": {"ωB97M-V": -10.7, "PW6B95-D3(BJ)": -10.9, "PBE0-D3(BJ)": -10.1, "r²SCAN-D4": -9.4, "range": "1.5 kJ/mol, 15% of their mean size", "signs": "agree"}, "entropy_at_298_K_J_mol_K": -115.0, "parting": ["Ge–H 1.53 Å, order 0.94"], "forming": ["Ir–Ge 3.54 Å, order 0.09", "Ir–H 3.32 Å, order 0.00"], "charge_on_the_first_reactants_atoms_e": 0.05}]}], "rates": {"no_saddle": "The methods enter only by the reaction's free energy, so their agreement says nothing of the rate's error.", "°C": [100, 200, 300, 400], "log10_rate_constant_cm3_per_molecule_and_s": {"hard spheres": [-9.6, -9.5, -9.5, -9.4]}, "ωB97M-V_log10_chance_per_collision": [0.0, 0.0, 0.0, 0.0], "ωB97M-V_limited_at_300_°C_by": "the reactants' meeting, so this is only a ceiling, and the need to line up can make the real rate far lower"}, "doubts": ["A single product has to lose its energy in collisions, so at a reactor's low pressure the rate can be far lower, or the product may fall apart in another way."], "run_times": ["search over shapes, conformers and spins, with the learned potential OrbMol-v2, 3 runs (5 to 22 atoms): 10 to 133 s each on 4 vCPUs (AMD EPYC, Intel Xeon).", "ωB97X-D3(BJ) relaxations and vibrations, and single points in four functionals, in PySCF (17 atoms): 4,318 s on 8 vCPUs (AMD EPYC).", "ωB97X-D3(BJ) relaxations and vibrations, and single points in four functionals, in PySCF (5 atoms): 24 s on 4 vCPUs (AMD EPYC).", "ωB97X-D3(BJ) relaxations and vibrations, and single points in four functionals, in PySCF (22 atoms): 4,598 s on 16 vCPUs (Intel Xeon).", "search for a reaction's path, with the learned potential OrbMol-v2 (22 atoms): 487 s on 16 vCPUs (AMD EPYC).", "ωB97X-D3(BJ) single points along a path, in PySCF (22 atoms): 1,498 s on 16 vCPUs (AMD EPYC).", "ωB97X-D3(BJ) relaxation of a complex, its vibrations, and single points in four functionals, in PySCF (22 atoms): 3,488 s on 16 vCPUs (Intel Xeon)."]}